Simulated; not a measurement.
{"series": "The size of Ir on a site of Si in crystals with a gap, at the charge +1", "what_changes": "the host", "about": "These values are gathered from the members' own records, and the series may have further members that aren't given here. A pair of members is compared in the methods that have both. The methods disagree on it if two put it in opposite orders, each by more than any stated margin, and it's otherwise too close to tell if one is within that margin. Signs are counted likewise. A percentage is null where the mean size is within the margin. Agreement between methods doesn't show that they're right.", "quantities": [{"quantity": "the relaxation volume with the Fermi level tied to the conduction band's edge, in Å³", "methods_and_checks": ["Plane-wave PAW DFT, from supercells' stresses, with each method on its own lattice. Against measurements, and as a share of their mean size, HSE06 missed the volumes of 12 dopants in Si, Ge, GaAs and diamond by 20% on average, the pressure shifts of 16 levels in Si, Ge, GaAs and InP by 19%, and the traceless dipoles of 6 defects in Si and diamond by 26%, with every clear sign right. Most of those levels' shifts are largely the band's own. No other host was checked, and so no oxide or nitride."], "members": [{"member": "3C-SiC", "HSE06": 4.8, "DD-r²SCAN": 5.1, "r²SCAN": 5.1}, {"member": "4H-SiC", "HSE06": 5.8, "DD-r²SCAN": 6.0, "r²SCAN": 6.1}, {"member": "SiGe ordered as zinc blende", "HSE06": -3.2, "DD-r²SCAN": -2.7, "r²SCAN": -2.8}, {"member": "silicon", "HSE06": -5.4, "DD-r²SCAN": -5.2, "r²SCAN": -5.2}, {"member": "α-quartz", "note": "This volume may depend on the supercell."}, {"member": "β-Si3N4", "HSE06": 7.9, "DD-r²SCAN": 8.0, "r²SCAN": 8.6}]}]}